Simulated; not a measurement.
{"material": "Fddd TiSi₂(010) on P-3m1 GeSb₄Te₇(0001)", "family": "metals on semiconductors and insulators", "design": {"substrate": "GeSb4Te7", "film": "TiSi2", "fit": 1}, "method": "Our DFT code. r²SCAN+rVV10 with PAW at 480 eV and a dipole correction, on two stoichiometric slabs that meet at one interface, in vacuum. A metal's slab is about 12 Å thick, and another's about 18 to 22 Å, or less in the densest crystals. The learned potential PET-MAD, with D3, thins the strained film, relaxes each slab's far face, and searches the placings of a few stored endings. It moves a magnetic metal, and some other magnets, only as a whole, and those thin as a usual metal does. For up to three pairs of endings, DFT then relaxes up to 6 Å on each side of the interface, with the rest of the film rigid, and the same atoms of each slab alone. The values are those of the pair with the highest work of separation less the cost of its two cuts, which is the potential's less what the bare slabs gain in DFT. Band edges are the unstrained bulk crystals' in HSE06, plus spin–orbit shifts from r²SCAN in VASP where an element is as heavy as Cu (in a magnet, only with Se, Br, Te or I). They are lined up by the atoms' potentials in each slab's middle, and followed to the interface along any field there. Where a metal's carriers enter r²SCAN's own bands, they are read just behind the relaxed atoms. The crystals were relaxed once beforehand in VASP's r²SCAN+rVV10, and PET-MAD ranked their faces.", "check_against_measurements": {"summary": "The barriers were compared with published measurements on 249 pairs, whatever face was measured and with a pair's two barriers related by its measured gap, and were 0.45 eV off for electrons and 0.53 for holes (root mean square), with the largest misses on wide gaps. Their differences between two substrates under one metal beat predicting none, though for electrons only narrowly without the gaps of over 5 eV, but those between two metals on one substrate didn't: they were 0.44 eV off against 0.38, though 70% of those measured at 0.2 eV or more had the right sign. The works were compared with those of 62 pairs, mostly from liquid drops on ceramics or glass and then raised by 28% (the median by which the solid metals' calculated surface energies exceed their liquids' measured surface tensions), and were 0.76 J/m² too high on average, most of all on nitrides, SiC and diamond, and their differences were worse than predicting none (1.04 against 0.54 J/m²). The dipole is unchecked. Where two metals' barriers were calculated to differ by 0.65 eV or more, the measured difference was typically a third of that, so a ranking of metals is the calculation's, and may not hold in real contacts. The 25 electron barriers that were calculated at 0.6 eV or less, with 1.5 eV or more for holes, were 0.5 eV too low on average. About a fifth of the library was added after this comparison: most of its magnets, ordered alloys and semimetals, every crystal of over 24 atoms, and those with Pr, Nd or a noble gas. Eleven electron barriers with those metals, seven of them Cr's, were then 0.77 eV off, or 0.43 without Cr on BN, which was 2.2 eV too low. Three more were stopped unfinished.", "properties": {"electron barrier": {"bar": "missed, with an error in a change of substrate of 0.63 eV, against a bar of 0.40 and 1.31 for predicting no change", "least_change_taken_as_resolved": "0.65 eV"}, "hole barrier": {"bar": "missed, with an error in a change of substrate of 0.80 eV, against a bar of 0.40 and 1.71 for predicting no change", "least_change_taken_as_resolved": "0.8 eV"}}, "failed": {"a barrier's change between two metals on one substrate": "an error of 0.44 eV, against a bar of 0.40 and 0.38 for predicting no change", "work of separation": "an error in a change of 1.04 J/m², against a bar of 0.45 and 0.54 for predicting no change"}}, "known_limit": "Against measurements of liquid metals on crystals with a gap, this method's works of separation did worse than predicting no change. They are those of ideal, clean faces, and can be many times the measured ones, above all on diamond, SiC and nitrides.", "no_result": "The band edges of bulk GeSb₄Te₇ couldn't be calculated, so no DFT was run on the interface. The electrons did not reach self-consistency.", "run_times": ["structure search with the learned potential PET-MAD and D3 (102 atoms): 241 s on 16 vCPUs (AMD EPYC).", "r²SCAN+rVV10 potentials and edges of a bulk crystal in our DFT code (12 atoms): 17 s on 16 vCPUs (AMD EPYC).", "HSE06 band edges of a bulk crystal in our DFT code (12 atoms): 36 s on 16 vCPUs (AMD EPYC).", "a step, with no result: 393 s on 16 vCPUs (AMD EPYC)."]}